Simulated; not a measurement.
{"formula": "K4SnAs2F14", "space_group": "P-1", "property": "effective masses", "method": {"name": "r²SCAN without spin–orbit coupling or phonons, as the bare bands' conductivity masses, averaged over each edge's carriers at 300 K", "program": "The DFT code and BoltzTraP2 26.3.1", "known_error": "We have no test on bands as narrow as its holes', whose masses depend strongly on the functional, and whose real carriers often hop as small polarons, while in our tests the electrons' masses of 12 semiconductors were 8% off HSE06's."}, "notes": ["A carrier's mass is the harmonic mean over directions.", "The distance to the next band is the least at one k-point, among the states within 0.1 eV of the edge.", "A density-of-states mass gives the effective density of states at 300 K, and can lie under the conductivity mass where a band isn't parabolic.", "Values are capped at 50 mₑ. A heavier mass is only rough, and the interpolation's noise can make it far too light.", "Coordinates of k are in the reciprocal axes of the conventional cell.", "The remaining notes are on the crystal's structure and ground state.", "The gap of a halide in r²SCAN is typically 25 to 35% too narrow, by our tests."], "values": {"electron_mass_mₑ": 2.4, "electron_masses_by_direction_mₑ": {"at 4° from [10−1]": 1.4, "at 12° from [101]": 2.0, "at 6° from the normal to the ac plane": 19}, "electron_density_of_states_mass_mₑ": 3.9, "effective_density_of_conduction_states_at_300_K_per_cm3": 1.9e+20, "conduction_bottom_at": "zone-boundary point k = (0.5, −0.5, 0)", "distance_to_the_next_conduction_band_eV": 0.5, "hole_mass_mₑ": 22, "hole_masses_by_direction_mₑ": {"at 8° from [110]": 8.7, "at 21° from [1−10]": "over 50", "at 16° from the normal to the ab plane": "over 50"}, "hole_density_of_states_mass_mₑ": 16, "effective_density_of_valence_states_at_300_K_per_cm3": 1.6e+21, "valence_top_at": "zone-boundary point k = (0.5, −0.5, 0.5)", "distance_to_the_next_valence_band_eV": 0.11}, "structure": {"cell": {"a": 6.732, "b": 7.258, "c": 7.588, "alpha": 92.51, "beta": 90.56, "gamma": 115}, "sites": [["K", "2i", 0.1542, 0.249, 0.5874], ["K", "2i", 0.2911, 0.5578, 0.1334], ["Sn", "1a", 0, 0, 0], ["As", "2i", 0.3623, 0.7867, 0.6716], ["F", "2i", 0.052, 0.7585, 0.0531], ["F", "2i", 0.0818, 0.6096, 0.6695], ["F", "2i", 0.1257, 0.127, 0.2345], ["F", "2i", 0.2644, 0.9219, 0.5061], ["F", "2i", 0.2888, 0.1335, 0.8913], ["F", "2i", 0.4023, 0.5752, 0.7972], ["F", "2i", 0.415, 0.6611, 0.483]], "relaxed_in": "r²SCAN", "starting_structure": "a guess, made by putting other elements into another crystal's structure, and relaxing or resizing it with learned potentials"}, "ground_state": {"method": "r²SCAN", "program": "dft", "energy_above_hull_meV_per_atom": 0, "magnetic_order": "none"}, "notes_on_the_results": {"notes": ["The valence band comes within 0.02 eV of its top at the zone-boundary point k = (0.5, −0.5, 0) too.", "Holes, whose edge lies at the zone-boundary point k = (0.5, −0.5, 0.5): 8.68 mₑ at 8° from [110], 66 at 21° from [1−10] and 170 at 16° from the normal to the ab plane, with a harmonic mean of 22.0. Their band comes within 0.02 eV of that edge at the zone-boundary point k = (0.5, −0.5, 0), where the gap counts as direct. Their density-of-states mass, with all bands and valleys, is 16.2 mₑ. At the edge's own wavevector, the next band lies 0.25 eV lower. Among the states within 0.1 eV of the edge, that vertical distance falls to about 0.11 eV."]}, "run_times": {"this_property": ["r²SCAN single point with band energies, 5 runs (21 atoms, 36 k-points): from 12 s (bands at 91 k-points) to 21 s (bands at 320 k-points) on 16 vCPUs (AMD EPYC), summing to 82 s.", "BoltzTraP2, band interpolation and Boltzmann transport (21 atoms, 4 bands, 501 irreducible k-points): 6 s on 4 vCPUs (Intel Xeon).", "Together these used 22 vCPU-minutes."]}}